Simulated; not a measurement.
{"subject": "Segregation of S to the Σ3 (111)[1-10] symmetric tilt boundary of Rh (fcc)", "series": ["Guests at the Σ3 (111)[1-10] symmetric tilt boundary of Rh (fcc), in which the guest changes", "S at the grain boundaries of Rh (fcc), in which the boundary changes", "S at the Σ3 (111)[1-10] symmetric tilt boundary of fcc metals, in which the host changes"], "method": "Plane-wave PAW r²SCAN, at a cutoff of 450 eV, with no spin–orbit coupling, zero-point energy or entropy. The periodic cell has 144 sites and one guest for every 0.75 nm² of the boundary, 9.3 Å from its images. Its size is fixed, and its second boundary, whose atoms are held, is 13.2 Å away. The learned potential PET-MAD proposed forms at the boundary from 33 starts. r²SCAN relaxed 7 of those forms, mostly the likeliest to be lowest. The perfect crystal, in a cell of 108 sites, was searched likewise. The starts had the guest both on sites and in holes, and an atom that it replaces goes to the perfect crystal. A guest beside a vacancy wasn't tried, and a large one may lie lower there. Relaxations ran to 0.015 eV/Å, looser than the program's default, on 6 k-points with a Gaussian smearing of 0.25 eV. Each energy is a single point on 30 k-points, at a smearing of 0.15 eV, with a search for lower electronic states, extrapolated to no smearing. In those the program solves a few k-points and interpolates to the rest, which isn't its default, and the search's trials take a coarser mesh. The other cells' meshes are about as dense. The other methods are such single points on r²SCAN's lowest structures, scaled to their own volume of Rh: PBEsol (360 eV, lengths × 0.9943) and RPBE (360 eV, lengths × 1.0142). Neighbours are an element's atoms up to 1.25 times as far as its nearest. A segregation energy is a form's energy less that of the guest's lowest form in the perfect crystal, so a negative one means that the boundary binds it. Whether the guest would dissolve or precipitate isn't tested.", "known_errors": "In our tests on 14 cases in metals, twice the area moved the lowest segregation energy by 0.04 eV on average (6% of the mean size, and at most 0.20 eV), and the change in the work of separation by 0.05 eV on average (5% of the mean size, and at most 0.39 eV). Harder searches on other potentials found a form over 0.05 eV lower, in the bulk or at the boundary, in none of 40 random cases, and on the faces in 1 of 40.", "lab_check": "This sort missed its lab check, of segregation energies in metals. Differences between guests' enthalpies in one metal were off by 0.43 eV, or 139% of their measured size. The median of three of our higher-energy boundaries stood for a polycrystal. Ours is the lowest site's energy at 0 K, while a measurement is made hot, and averages over many sites.", "clean_boundary": {"method": "r²SCAN", "crystal": "fcc", "sigma": 3, "disorientation_deg": 60.0, "energy_J_m2": 0.133, "excess_volume_A": 0.0, "work_of_separation_J_m2": 4.39, "roomiest_hole_radius_A": 1.9, "roomiest_hole_radius_in_the_bulk_A": 1.9, "repeat_in_coincidence_cells": 1, "found_by": "A search of 3,485 trials on interatomic potentials, ranked by the learned PET-MAD, varied the grains' slide, the boundary's number of atoms and its repeat, at the crystal's composition. r²SCAN relaxed the lowest candidates, and this is the lowest of those that ended soundly, or the simplest that ties with it."}, "in_the_perfect_crystal": [{"form": "in place of Rh", "r²SCAN": {"site_without_the_guest": {"neighbours": "12 Rh at a mean 2.69 Å", "Voronoi_volume_A3": 13.7}, "guest_off_that_site_A": 0.58, "guest_to_neighbours_A": {"Rh": [2.33, 2.33, 2.34, 2.34, 2.76, 2.76, 2.77, 2.77]}, "guest_Voronoi_volume_A3": 13.6, "largest_move_of_the_host_A": 0.03, "guest_Bader_charge_e": -0.33}}, {"form": "interstitial", "r²SCAN": {"nearest_site_of_the_clean_cell_A": 1.9, "guest_to_neighbours_A": {"Rh": [2.13, 2.13, 2.13, 2.13, 2.13, 2.13]}, "guest_Voronoi_volume_A3": 9.7, "largest_move_of_the_host_A": 0.23, "guest_Bader_charge_e": -0.2, "above_the_lowest_eV": 0.86}}], "at_the_boundary": [{"form": "in place of Rh, on the plane", "such_places_per_nm2": 15.99, "r²SCAN": {"site_without_the_guest": {"neighbours": "12 Rh at a mean 2.69 Å", "Voronoi_volume_A3": 13.8}, "guest_off_that_site_A": 0.57, "guest_to_neighbours_A": {"Rh": [2.33, 2.33, 2.35, 2.35, 2.73, 2.77, 2.77, 2.91]}, "guest_Voronoi_volume_A3": 13.6, "largest_move_of_the_host_A": 0.04, "guest_Bader_charge_e": -0.33, "segregation_energy_eV": -0.08}}, {"form": "in place of Rh, 1.8 Å from the plane", "such_places_per_nm2": 31.98, "r²SCAN": {"site_without_the_guest": {"neighbours": "12 Rh at a mean 2.69 Å", "Voronoi_volume_A3": 13.7}, "guest_off_that_site_A": 0.6, "guest_to_neighbours_A": {"Rh": [2.32, 2.32, 2.34, 2.35, 2.71, 2.76, 2.77, 2.81]}, "guest_Voronoi_volume_A3": 13.6, "largest_move_of_the_host_A": 0.05, "guest_Bader_charge_e": -0.32, "segregation_energy_eV": -0.04}}, {"form": "interstitial, 3.3 Å from the plane", "such_places_per_nm2": 31.98, "r²SCAN": {"nearest_site_of_the_clean_cell_A": 1.88, "guest_to_neighbours_A": {"Rh": [2.13, 2.13, 2.13, 2.13, 2.14, 2.14]}, "guest_Voronoi_volume_A3": 9.7, "largest_move_of_the_host_A": 0.25, "guest_Bader_charge_e": -0.2, "segregation_energy_eV": 0.85}}, {"form": "interstitial, 1.1 Å from the plane", "such_places_per_nm2": 31.98, "r²SCAN": {"nearest_site_of_the_clean_cell_A": 1.9, "guest_to_neighbours_A": {"Rh": [2.13, 2.13, 2.13, 2.14, 2.14, 2.14]}, "guest_Voronoi_volume_A3": 9.7, "largest_move_of_the_host_A": 0.24, "guest_Bader_charge_e": -0.21, "segregation_energy_eV": 0.92}}], "lowest_form": {"segregation_energy_eV": {"r²SCAN": -0.08, "PBEsol": -0.1, "RPBE": -0.08}, "agreement": "The methods agree on the sign. In r²SCAN, PBEsol and RPBE the boundary binds the guest. They span 0.02 eV, or 20% of the largest."}, "cohesion": {"method": "The cell is parted at the weakest cut that was found for the clean boundary (others may be as weak) by 13 Å of vacuum, with a dipole correction, and relaxed. The change in the work of separation is the guest's energy on the faces less that in its lowest form at the boundary (Rice and Wang's measure), so a positive one strengthens it and a negative one embrittles it. This is ideal brittle parting, with no plasticity, and it matters only as far as the guest gathers there. r²SCAN relaxed 4 of the potential's forms on the faces.", "lab_check": "This sort passed its lab check, of the sign of a guest's effect on cohesion in metals. Most of those measurements are loose, and the size of the change is unchecked.", "doubts": ["Some of these results are doubtful; see the notes after them."], "with_the_guest_in_its_lowest_form_on_or_just_under_either_face": {"form": "added, 1.7 Å beyond the outermost plane of a face", "r²SCAN": {"guest_to_neighbours_A": {"Rh": [2.25, 2.25, 2.25]}, "largest_move_of_the_host_A": 0.09, "guest_Bader_charge_e": -0.3, "change_in_work_function_eV": 0.06, "segregation_energy_eV": -3.51}, "change_in_work_of_separation_eV_per_guest": {"r²SCAN": -3.43, "PBEsol": -3.36, "RPBE": -3.25}, "at_this_coverage": {"r²SCAN": {"J_m2": -0.73, "percent_of_the_clean_work": -16.7}}, "agreement": "The methods agree on the sign. In r²SCAN, PBEsol and RPBE it lowers the work of separation of the boundary. They span 0.18 eV, or 5% of the largest."}, "with_the_guest_left_where_that_cut_finds_it": {"form": "1.7 Å beyond the outermost plane of a face, with one Rh site left empty on the other face", "r²SCAN": {"site_without_the_guest": {"neighbours": "9 Rh at a mean 2.68 Å"}, "guest_to_neighbours_A": {"Rh": [2.25, 2.25, 2.25]}, "largest_move_of_the_host_A": 0.09, "guest_Bader_charge_e": -0.3, "change_in_work_function_eV": 0.06, "segregation_energy_eV": -2.2}, "change_in_work_of_separation_eV_per_guest": {"r²SCAN": -2.12, "PBEsol": -1.89, "RPBE": -2.06}, "at_this_coverage": {"r²SCAN": {"J_m2": -0.45, "percent_of_the_clean_work": -10.3}}, "agreement": "The methods agree on the sign. In r²SCAN, PBEsol and RPBE it lowers the work of this parting, which isn't the easiest. They span 0.23 eV, or 11% of the largest."}, "notes_on_the_results": {"doubts": ["In r²SCAN, on the faces, the cell without the guest is magnetic, which may be an artefact."]}}, "structure": {"about": "The lowest form at the boundary, relaxed in r²SCAN, in Å, from the guest outwards. The boundary is normal to z.", "cell": [[8.062, 4.655, 0.0], [-8.062, 4.655, 0.0], [0.0, 0.0, 26.337]], "atoms": "S 0.00 0.00 0.00; Rh -1.36 0.32 1.87; Rh 1.37 0.32 1.86; Rh -1.36 1.88 -0.37; Rh 1.36 1.88 -0.37; Rh 0.00 -2.03 1.83; Rh -2.70 -0.48 -0.37; Rh 2.70 -0.48 -0.37; Rh -1.34 0.31 -2.57; Rh 1.35 0.31 -2.57; Rh -1.35 -2.79 -0.37; Rh 1.36 -2.79 -0.36; Rh 0.00 -2.01 -2.55; Rh 0.00 2.68 1.86; Rh 0.00 2.64 -2.57; Rh -2.68 -2.01 1.84; Rh 2.69 -2.01 1.84; Rh 0.00 1.11 4.05; Rh -2.67 -2.00 -2.56; Rh 2.68 -2.00 -2.55; Rh -2.69 2.66 1.86; Rh 2.70 2.66 1.86; Rh 0.00 4.22 -0.36; Rh -1.34 -1.22 4.04; Rh 1.35 -1.22 4.04; Rh -4.03 0.33 1.85; Rh 4.03 0.33 1.85; Rh -4.02 1.89 -0.36; Rh 4.02 1.89 -0.36; Rh -2.69 2.65 -2.56; Rh 2.69 2.65 -2.56; Rh -4.03 0.33 -2.55; Rh 4.03 0.33 -2.55; Rh 0.00 1.10 -4.75; Rh -2.69 1.12 4.06; Rh 2.70 1.12 4.06; Rh -1.34 -1.23 -4.74; Rh 1.35 -1.23 -4.74; Rh 0.00 -3.55 4.05; Rh -5.37 -0.45 -0.35; Rh 5.38 -0.44 -0.35; Rh -1.34 3.43 4.04; Rh 1.35 3.43 4.04; Rh -2.69 1.10 -4.75; Rh 2.70 1.10 -4.75; Rh -4.02 -1.22 4.04; Rh 4.03 -1.22 4.04; Rh 0.00 -3.56 -4.75; Rh -1.34 3.42 -4.74; Rh 1.35 3.42 -4.75; Rh 0.00 -0.44 6.23; Rh -4.02 -1.22 -4.74; Rh 4.03 -1.22 -4.74; Rh -1.34 1.88 6.24; Rh 1.35 1.88 6.24; Rh -2.68 -0.44 6.24; Rh 2.69 -0.44 6.24; Rh -5.37 1.11 4.04; Rh 5.38 1.11 4.04; Rh 0.01 -0.45 -6.94; Rh -1.34 -2.77 6.23; Rh 1.35 -2.77 6.23; Rh -6.72 0.33 1.85; Rh 6.72 0.33 1.85; Rh -6.72 0.32 -2.56; Rh 6.72 0.32 -2.56; Rh -5.37 1.10 -4.74; Rh 5.38 1.10 -4.74; Rh -1.34 1.88 -6.94; Rh 1.35 1.88 -6.94; Rh -2.68 -0.45 -6.94; Rh 2.69 -0.45 -6.94; Rh 0.00 4.22 6.23; Rh -1.34 -2.78 -6.94; Rh 1.35 -2.78 -6.94; Rh -4.03 1.89 6.24; Rh 4.04 1.89 6.24; Rh 0.00 4.21 -6.93; Rh -4.02 1.87 -6.93; Rh 4.03 1.87 -6.93; Rh -5.37 -0.44 6.24; Rh 5.38 -0.44 6.24; Rh -1.34 0.33 8.43; Rh 1.35 0.33 8.43; Rh 0.01 -1.99 8.43; Rh -5.37 -0.45 -6.94; Rh 5.38 -0.45 -6.94; Rh 0.01 2.66 8.43; Rh -2.68 -2.00 8.43; Rh 2.69 -2.00 8.43; Rh -1.34 0.33 -9.14; Rh -2.68 2.66 8.43; Rh 1.35 0.33 -9.14; Rh 2.69 2.66 8.43; Rh -4.02 0.33 8.43; Rh 0.01 -2.00 -9.13; Rh 4.04 0.33 8.43; Rh 0.01 2.66 -9.13; Rh -2.68 -2.00 -9.13; Rh 2.69 -2.00 -9.13; Rh -2.68 2.65 -9.14; Rh 2.69 2.65 -9.13; Rh -4.02 0.33 -9.14; Rh 4.04 0.33 -9.13; Rh 0.01 1.11 10.62; Rh -1.34 -1.22 10.62; Rh 1.35 -1.22 10.62; Rh -6.71 0.33 8.43; Rh 6.73 0.33 8.43; Rh -2.68 1.11 10.62; Rh 2.69 1.11 10.62; Rh 0.01 -3.55 10.62; Rh -1.34 3.44 10.62; Rh 1.35 3.44 10.62; Rh -6.71 0.33 -9.14; Rh 6.72 0.33 -9.14; Rh 0.01 1.10 -11.32; Rh -4.02 -1.22 10.62; Rh 4.04 -1.22 10.62; Rh -1.34 -1.22 -11.32; Rh 1.35 -1.22 -11.32; Rh -2.68 1.11 -11.32; Rh 2.70 1.11 -11.32; Rh 0.01 -3.55 -11.32; Rh -1.34 3.43 -11.32; Rh 1.35 3.43 -11.32; Rh -5.37 1.11 10.62; Rh 5.38 1.11 10.62; Rh -4.02 -1.22 -11.32; Rh 4.04 -1.22 -11.32; Rh -5.37 1.11 -11.32; Rh 5.38 1.11 -11.32; Rh 0.01 -0.44 12.82; Rh -1.33 1.88 12.82; Rh 1.35 1.88 12.82; Rh -2.68 -0.44 12.82; Rh 2.70 -0.44 12.82; Rh -1.33 -2.77 12.82; Rh 1.35 -2.77 12.82; Rh 0.01 4.21 12.82; Rh -4.02 1.88 12.82; Rh 4.04 1.88 12.82; Rh -5.37 -0.44 12.82; Rh 5.39 -0.44 12.82"}, "run_times": ["relaxations with the learned potential PET-MAD, which propose the guest's sites, 3 runs (108 to 144 atoms): 82 to 203 s each on 16 vCPUs (AMD EPYC).", "r²SCAN relaxation, 13 runs (108 to 145 atoms): 100 to 587 s each on 8 vCPUs (AMD EPYC, Intel Xeon).", "r²SCAN single point, with a search for lower electronic states, in the DFT code, 6 runs (108 to 145 atoms): 33 to 197 s each on one H200.", "r²SCAN single point, with a search for lower electronic states, in the DFT code, 2 runs (108 to 144 atoms): 38 to 61 s each on one H100.", "PBEsol stresses of the perfect crystal, for its lattice, in the DFT code (1 atoms): 6 s on 16 vCPUs (AMD EPYC).", "PBEsol single point, with a search for lower electronic states, in the DFT code, 2 runs (108 atoms): 144 to 395 s each on 8 vCPUs (AMD EPYC).", "RPBE stresses of the perfect crystal, for its lattice, in the DFT code (1 atoms): 5 s on 16 vCPUs (AMD EPYC).", "RPBE single point, with a search for lower electronic states, in the DFT code, 2 runs (108 atoms): 247 to 441 s each on 8 vCPUs (AMD EPYC).", "r²SCAN single point, with a search for lower electronic states, in the DFT code, 4 runs (144 to 145 atoms): 1,371 to 1,493 s each on 16 vCPUs (AMD EPYC, Intel Xeon).", "PBEsol single point, with a search for lower electronic states, in the DFT code, 5 runs (144 to 145 atoms): 30 to 54 s each on one H200.", "RPBE single point, with a search for lower electronic states, in the DFT code, 5 runs (144 to 145 atoms): 31 to 51 s each on one H200.", "r²SCAN relaxation, 2 runs (144 atoms): 736 to 1,507 s each on 16 vCPUs (AMD EPYC).", "r²SCAN relaxation, 4 runs (144 to 145 atoms): 37 to 53 s each on one H200."]}